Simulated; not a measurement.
{"formula": "RbAs2Se4", "space_group": "P-1", "property": "relaxed structure and formation energy", "method": {"name": "r²SCAN+rVV10", "program": "dft"}, "notes": ["A learned potential took the relaxation's first steps, and DFT finished it. No distortion of lower symmetry was looked for, except any that an order of spins or orbitals brings, so the crystal may be unstable against one.", "The hull is built from a list of measured and predicted phases of these elements, in the same method. Most of those were relaxed by a learned potential and then loosely by DFT, which in a few left the potential's cell as it was.", "A label such as As1 counts that element's sites, in the structure's order.", "The formation energy is relative to bcc Rb, grey As and trigonal Se.", "Our list of phases has no other structure of this formula, so none was compared.", "The gap in r²SCAN+rVV10 is typically 20 to 30% too narrow, by our tests."], "structure": {"cell": {"a": 6.579, "b": 6.474, "c": 9.414, "alpha": 87.33, "beta": 80.6, "gamma": 76.07}, "sites": [["Rb", "2i", 0.1709, 0.1775, 0.0663], ["As", "2i", 0.1849, 0.1478, 0.5487], ["As", "2i", 0.3996, 0.5886, 0.3279], ["Se", "2i", 0.0642, 0.677, 0.2392], ["Se", "2i", 0.1508, 0.7948, 0.6063], ["Se", "2i", 0.4113, 0.598, 0.9066], ["Se", "2i", 0.4821, 0.0876, 0.7173]], "relaxed_in": "r²SCAN+rVV10", "before_relaxation": {"source": "a guess, made by putting other elements into another crystal's structure, and relaxing or resizing it with learned potentials", "space_group": "P-1", "cell": {"a": 6.544, "b": 6.982, "c": 9.675, "alpha": 89.05, "beta": 81.85, "gamma": 75.66}, "sites": [["Rb", "2i", 0.1522, 0.214, 0.0882], ["As", "2i", 0.1846, 0.1256, 0.5693], ["As", "2i", 0.4104, 0.6238, 0.3152], ["Se", "2i", 0.072, 0.7139, 0.2287], ["Se", "2i", 0.1719, 0.793, 0.5951], ["Se", "2i", 0.4167, 0.5823, 0.9052], ["Se", "2i", 0.4695, 0.081, 0.7352]]}}, "values": {"formation_energy_eV_per_atom": -0.466, "energy_above_hull_meV_per_atom": 5, "cohesive_energy_eV_per_atom": 3.0, "band_gap_eV": 1.33, "gap_is_direct": false, "least_direct_gap_eV": 1.65, "density_g_per_cm3": 4.77, "volume_Å3_per_atom": 27.42, "magnetic_order": "none", "dimensions_of_bonding": 3, "is_polar": false, "nearest_neighbours_Å": {"As–Se": 2.38, "Se–Se": 2.41, "Rb–Se": 3.41}, "neighbours": {"Rb": "10 Se at 3.41 to 3.97 Å and 1 Rb at 3.95 Å", "As1": "4 Se at 2.38 to 2.78 Å", "As2": "3 Se (1 at 2.40, 1 at 2.42 and 1 at 2.55 Å) [AsSe₃ trigonal pyramid]", "Se1": "2 As at 2.42 and 2.49 Å (102° apart) and 3 Rb (1 at 3.47, 1 at 3.55 and 1 at 3.72 Å)", "Se2": "2 As at 2.38 and 2.78 Å (91° apart) and 1 Rb at 3.43 Å", "Se3": "1 Se at 2.41 Å, 1 As at 2.55 Å (Se–Se–As 106°) and 4 Rb at 3.45 to 3.97 Å", "Se4": "2 As at 2.40 and 2.66 Å (101° apart) and 2 Rb at 3.41 and 3.57 Å"}, "shortest_distances_of_other_pairs_Å": {"Rb–As": 4.38}, "lowest_mixture_of_other_formulas": [{"formula": "RbAs3Se5", "space_group": "P2_1/c", "share_of_atoms": 0.643, "formation_energy_eV_per_atom": -0.405, "structure_is_by_analogy": true}, {"formula": "RbAsSe3", "space_group": "P2_1", "share_of_atoms": 0.357, "formation_energy_eV_per_atom": -0.589, "structure_is_by_analogy": true}], "energy_above_that_mixture_meV_per_atom": 5}, "notes_on_the_results": {"notes": ["Through its 4 Se, As1 shares an edge with 1 As, and corners with 2 As (As–Se–As 101 to 102°). Through its 3 Se, As2 shares corners with 2 As (As–Se–As 101 to 102°). That count leaves out Rb.", "The strongest bonds, judged by their lengths, form a three-dimensional network, which would be layers without the As–Se bonds of 2.78 Å or more.", "No moments survive from a start with parallel spins.", "The band gap is indirect, from a point near k = (0.04, −0.01, 0.41) to a point near k = (0.35, 0.46, −0.39). The least direct gap lies at a point near k = (−0.37, 0.28, 0.1). Here k is in the reciprocal axes of the conventional cell."], "on_the_method": {"known_error": "On compounds with a large volume per atom in our tests, it missed measured formation enthalpies by 0.06 eV per atom and volumes by 1.7% on average. Its competing phases and elements may have used any of our builds. Put on one zero, their energies agreed within 0.13 meV per atom in nine of ten, but about one magnetic run in fifty ended in another state."}}, "run_times": {"relaxation_and_ground_state": ["The learned potential PET-MAD, first guess at the structure, which DFT may not use (14 atoms): 12 s on 4 vCPUs (Intel Xeon).", "r²SCAN+rVV10 single point, 2 runs (14 atoms): 11 s (24 k-points, spin-polarised) and 19 s (120 k-points) on 16 vCPUs (Intel Xeon).", "r²SCAN+rVV10 relaxation, 2 runs (14 atoms, 24 k-points): 17 s (8 steps) and 20 s (13 steps) on 16 vCPUs (Intel Xeon).", "r²SCAN+rVV10 single point with band energies, 3 runs (14 atoms, 24 k-points): from 13 s (bands at 75 k-points) to 38 s (bands at 114 k-points) on 16 vCPUs (Intel Xeon), summing to 67 s.", "Together these used 37 vCPU-minutes."]}}